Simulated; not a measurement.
{"material": "Pmn2₁ Cu₃PSe₄(110) on Pmc2₁ AlGaN₂(010) [wurtzite (10-10)]", "family": "junctions of semiconductors and insulators", "design": {"substrate": "AlGaN2", "film": "Cu3PSe4", "fit": 1}, "method": "One abrupt interface between two stoichiometric slabs in vacuum, at 0 K, with the film strained to the substrate. Indices are on the axes of each space group's standard setting. Each crystal was relaxed beforehand in r²SCAN+rVV10 in VASP. The learned potential PET-MAD ranked its faces and endings, and with D3 chose the arrangement, and but for magnetic metals and some other magnets set the film's thinning and inner displacements and each slab's far face, which DFT holds as they are. r²SCAN+rVV10 in our DFT code (PAW, 480 eV, dipole correction) relaxed up to 6 Å on each side of the interface, and the same atoms of each slab alone, for up to three pairs of endings. The values are those of the pair with the highest work of separation less the cost of its two cuts, which is the potential's less what the bare slabs gain in DFT. Band edges are those of the unstrained bulk crystals in HSE06, plus any spin–orbit shift from r²SCAN in VASP, lined up by the atoms' potentials in each slab's middle, and followed to the interface along any field there.", "check_against_measurements": {"summary": "The valence offsets were compared with published measurements on 103 pairs, whatever face was measured, and the conduction offsets on 40, many of them derived from measured gaps. They were 0.91 and 0.93 eV off (root mean square). Half of the valence offsets were within 0.38 eV, but 19 missed by over 1 eV, and the worst by 3.9 eV. Sorted afterwards, those with a face that is said to be made neutral by a partly filled plane, or with a warning of a field, did no better than predicting no change, and those with a gap of over 6 eV were about 1.2 eV off. The work and the dipole are unchecked. About a fifth of the library was added after this comparison: most of its magnets, ordered alloys and semimetals, every crystal of over 24 atoms, and those with Pr, Nd or a noble gas.", "properties": {"valence offset": {"bar": "missed, with a mean error in a change of 0.92 eV, against a bar of 0.35 and 1.76 for predicting no change", "least_change_taken_as_resolved": "0.95 eV"}, "conduction offset": {"bar": "missed, with a mean error in a change of 0.70 eV, against a bar of 0.35 and 1.42 for predicting no change", "least_change_taken_as_resolved": "0.95 eV"}}}, "warnings": ["Under this face, AlGaN₂'s ordered cell has planes with unlike shares of Ga and Al, where a random alloy's are alike. So its bare levels and the values belong to this ordering and ending, and needn't be the alloy's.", "AlGaN₂ is a small ordered cell, which stands for a crystal whose mixed atoms are usually disordered. Its gap and band edges may differ from a random one's by a few tenths of an eV.", "Nothing tests how far the two crystals would react in time, or whether this interface could be grown. Other faces, endings or oxygen contents can give very different values."], "caution": "Some of these results are doubtful; see the notes after them.", "substrate": {"formula": "AlGaN2", "space_group": "Pmc2_1", "lattice_lengths_A": [3.141, 5.435, 5.088], "face": "(010)", "cells_in_the_ending": 1, "outer_planes_before_relaxing": "GaN, AlN at 0.9 Å, AlN at 2.7 Å", "on_the_relaxed_bare_face": "each element's outermost atom lies at a depth of 0.0 Å for N, 0.2 Å for Ga and 0.8 Å for Al", "hse06_gap_eV": 4.39, "r2scan_rvv10_gap_without_spin_orbit_coupling_eV": 3.55, "spin_orbit_coupling_included": true, "bare_ionisation_energy_eV": 6.84, "bare_electron_affinity_eV": 2.45}, "film": {"formula": "Cu3PSe4", "space_group": "Pmn2_1", "lattice_lengths_A": [7.638, 6.639, 6.357], "face": "(110)", "cells_in_the_ending": 1, "outer_planes_before_relaxing": "CuSe, CuSe at 0.4 Å, CuSe at 1.2 Å, PSe at 1.7 Å", "on_the_relaxed_bare_face": "each element's outermost atom lies at a depth of 0.0 Å for Se, 0.8 Å for Cu and 1.6 Å for P", "note": "The lattice lengths are the unstrained crystal's, and the bare levels the strained film's.", "hse06_gap_eV": 1.07, "r2scan_rvv10_gap_without_spin_orbit_coupling_eV": 0.37, "spin_orbit_coupling_included": true, "bare_ionisation_energy_eV": 5.16, "bare_electron_affinity_eV": 4.09}, "fit": "1 cell of Cu₃PSe₄(110) on 4 of AlGaN₂(010), with [001] along [100], in 63.9 Å² and 208 atoms; the film is strained by +0.5% and −1.2% in the plane and +0.2% along its normal", "values": {"valence_offset_eV": 1.91, "conduction_offset_eV": -1.41, "work_of_separation_J_per_m2": 0.88, "shortest_distance_across_A": 1.91, "interface_dipole_eV": 0.22, "alignment": "straddling (type I), with the lower conduction edge in Cu₃PSe₄ and the higher valence edge in Cu₃PSe₄"}, "standard_errors": {}, "definitions": {"valence_offset_eV": "The film's valence edge less the substrate's.", "conduction_offset_eV": "The film's conduction edge less the substrate's.", "work_of_separation_J_per_m2": "The energy to part the interface into two relaxed slabs, with the film still strained.", "shortest_distance_across_A": "The shortest distance between an atom of the substrate and one of the film.", "interface_dipole_eV": "How far joining raises the film's levels against the substrate's, from where a common vacuum level puts them."}, "search": ["the learned potential PET-MAD, with D3's dispersion, relaxed 32 placings, and has a work of separation of 0.91 J/m² for this one", "AlGaN₂ ends, before relaxing and in one cell of its face, in GaN, AlN at 0.9 Å, AlN at 2.7 Å", "Cu₃PSe₄ ends, before relaxing and in one cell of its face, in CuSe, CuSe at 0.4 Å, CuSe at 1.2 Å, PSe at 1.7 Å", "AlGaN₂'s indices are on its ordered cell's axes, and its (010) is the (10-10) face of its parent wurtzite"], "other_endings": [], "bonding": "shortest distance across 1.91 Å (Cu–N, the film's atom first); contacts within 1.17 times their covalent radii and 0.7 Å of both atoms' shortest: Cu–N 4.7 per nm² at 1.91–2.00 Å, Cu–Ga 4.7 per nm² at 2.46–2.65 Å, Se–Ga 3.1 per nm² at 2.55–2.57 Å", "structure": {"cell_A": [[6.283, 0.0, 0.0], [0.0, 10.175, 0.0], [0.0, 0.0, 60.48]], "symbols": "Ga N Al N N Al N Ga Ga N Al N N Al N Ga Ga N Al N N Al N Ga Ga N Al N N Al N Ga Ga N Al N N Al N Ga Ga N Al N N Al N Ga Ga N Al N N Al N Ga Ga N Al N N Al N Ga Ga N Al N N Al N Ga Ga N Al N N Al N Ga Ga N Al N N Al N Ga Ga N Al N N Al N Ga Ga N Al N N Al N Ga Ga N Al N N Al N Ga Ga N Al N N Al N Ga Ga N Al N N Al N Ga Cu Se Se Cu Cu Se P Se Se P Se Cu Cu Se Se Cu Cu Se Se Cu Cu Se P Se Se P Se Cu Cu Se Se Cu Cu Se Se Cu Cu Se P Se Se P Se Cu Cu Se Se Cu Cu Se Se Cu Cu Se P Se Se P Se Cu Cu Se Se Cu Cu Se Se Cu Cu Se P Se Se P Se Cu Cu Se Se Cu", "substrate_atoms": 128, "positions_from_the_learned_potential_A": [[6.28, 0.17, 7.61], [0.0, 1.96, 7.39], [1.57, 2.53, 8.15], [1.57, 4.42, 8.26], [1.57, 1.89, 10.0], [1.57, 0.01, 10.08], [6.28, 4.5, 10.91], [6.28, 2.53, 10.92], [0.0, 0.0, 12.76], [0.0, 1.96, 12.79], [1.57, 2.54, 13.66], [1.57, 4.43, 13.7], [1.57, 1.89, 15.43], [1.57, 0.0, 15.47], [0.0, 4.51, 16.34], [0.0, 2.55, 16.37], [0.0, 0.0, 18.2], [0.0, 1.96, 18.23], [1.57, 2.54, 19.1], [1.57, 4.43, 19.14], [1.57, 1.89, 20.86], [1.57, 0.0, 20.9], [0.0, 4.51, 21.77], [0.0, 2.55, 21.8], [6.28, 10.17, 23.63], [6.28, 1.96, 23.66], [1.56, 2.54, 24.51], [1.57, 4.42, 24.54], [1.51, 1.88, 26.34], [1.57, 10.14, 26.4], [6.28, 4.63, 27.11], [0.0, 2.7, 27.19], [6.28, 5.26, 7.61], [0.0, 7.05, 7.39], [1.57, 7.62, 8.15], [1.57, 9.51, 8.26], [1.57, 6.98, 10.0], [1.57, 5.1, 10.08], [6.28, 9.59, 10.91], [6.28, 7.62, 10.92], [0.0, 5.09, 12.76], [0.0, 7.05, 12.79], [1.57, 7.63, 13.66], [1.57, 9.52, 13.7], [1.57, 6.98, 15.43], [1.57, 5.09, 15.47], [0.0, 9.6, 16.34], [0.0, 7.63, 16.37], [0.0, 5.09, 18.2], [0.0, 7.05, 18.23], [1.57, 7.63, 19.1], [1.57, 9.52, 19.14], [1.57, 6.98, 20.86], [1.57, 5.09, 20.9], [0.0, 9.6, 21.77], [0.0, 7.63, 21.8], [6.28, 5.09, 23.62], [6.28, 7.05, 23.66], [1.57, 7.66, 24.49], [1.55, 9.54, 24.57], [1.58, 6.98, 26.24], [1.58, 5.1, 26.29], [0.03, 9.54, 27.29], [6.28, 7.65, 27.05], [3.14, 0.17, 7.61], [3.14, 1.96, 7.39], [4.71, 2.53, 8.15], [4.71, 4.42, 8.26], [4.71, 1.89, 10.0], [4.71, 0.01, 10.08], [3.14, 4.5, 10.91], [3.14, 2.53, 10.92], [3.14, 0.0, 12.76], [3.14, 1.96, 12.79], [4.71, 2.54, 13.66], [4.71, 4.43, 13.7], [4.71, 1.89, 15.43], [4.71, 0.0, 15.47], [3.14, 4.51, 16.34], [3.14, 2.55, 16.37], [3.14, 0.0, 18.2], [3.14, 1.96, 18.23], [4.71, 2.54, 19.1], [4.71, 4.43, 19.14], [4.71, 1.89, 20.86], [4.71, 0.0, 20.9], [3.14, 4.51, 21.77], [3.14, 2.55, 21.8], [3.15, 10.16, 23.66], [3.14, 1.95, 23.69], [4.73, 2.54, 24.51], [4.71, 4.43, 24.55], [4.77, 1.87, 26.33], [4.73, 10.13, 26.44], [3.14, 4.41, 27.1], [3.14, 2.53, 27.0], [3.14, 5.26, 7.61], [3.14, 7.05, 7.39], [4.71, 7.62, 8.15], [4.71, 9.51, 8.26], [4.71, 6.98, 10.0], [4.71, 5.1, 10.08], [3.14, 9.59, 10.91], [3.14, 7.62, 10.92], [3.14, 5.09, 12.76], [3.14, 7.05, 12.79], [4.71, 7.63, 13.66], [4.71, 9.52, 13.7], [4.71, 6.98, 15.43], [4.71, 5.09, 15.47], [3.14, 9.6, 16.34], [3.14, 7.63, 16.37], [3.14, 5.09, 18.2], [3.14, 7.05, 18.23], [4.71, 7.63, 19.1], [4.71, 9.52, 19.14], [4.71, 6.98, 20.86], [4.71, 5.09, 20.9], [3.14, 9.6, 21.77], [3.14, 7.63, 21.8], [3.14, 5.09, 23.61], [3.14, 7.05, 23.66], [4.7, 7.66, 24.51], [4.74, 9.54, 24.59], [4.67, 6.98, 26.29], [4.69, 5.11, 26.3], [3.14, 9.6, 27.14], [3.11, 7.75, 27.15], [3.87, 1.79, 52.23], [6.01, 1.29, 53.09], [2.8, 3.85, 52.57], [0.64, 3.14, 52.01], [3.97, 8.11, 50.94], [6.03, 8.12, 51.98], [0.48, 10.15, 51.45], [2.74, 9.99, 51.66], [5.79, 4.55, 50.59], [3.54, 4.41, 50.55], [2.67, 6.44, 50.05], [0.28, 6.75, 50.17], [3.65, 0.71, 49.63], [6.02, 0.71, 49.41], [2.84, 2.92, 49.0], [0.46, 3.0, 49.03], [3.57, 7.33, 48.01], [5.94, 7.26, 47.97], [2.86, 9.59, 47.66], [0.5, 9.46, 47.64], [3.64, 3.74, 46.9], [6.0, 3.77, 46.77], [0.45, 5.88, 46.38], [2.7, 5.85, 46.35], [5.84, 0.14, 45.64], [3.59, 0.11, 45.62], [2.85, 2.21, 45.22], [0.49, 2.25, 45.09], [3.64, 6.7, 44.35], [6.0, 6.57, 44.33], [2.8, 8.9, 44.02], [0.41, 8.85, 43.97], [3.55, 2.92, 43.01], [5.94, 2.88, 42.95], [2.86, 5.21, 42.64], [0.5, 5.08, 42.62], [3.64, 9.53, 41.88], [6.0, 9.57, 41.76], [0.45, 1.5, 41.36], [2.7, 1.47, 41.33], [5.84, 5.94, 40.62], [3.59, 5.9, 40.6], [2.85, 8.01, 40.2], [0.49, 8.05, 40.07], [3.64, 2.32, 39.33], [6.0, 2.19, 39.31], [2.8, 4.52, 39.0], [0.41, 4.48, 38.95], [3.55, 8.72, 37.99], [5.94, 8.68, 37.94], [2.86, 0.83, 37.62], [0.5, 0.71, 37.6], [3.64, 5.15, 36.86], [6.0, 5.19, 36.74], [0.45, 7.3, 36.34], [2.7, 7.26, 36.31], [5.84, 1.56, 35.6], [3.59, 1.52, 35.58], [2.85, 3.63, 35.18], [0.49, 3.67, 35.05], [3.64, 8.12, 34.31], [6.0, 7.99, 34.29], [2.82, 0.18, 33.96], [0.43, 0.08, 33.95], [3.56, 4.23, 32.92], [5.95, 4.31, 32.93], [2.86, 6.58, 32.7], [0.49, 6.54, 32.49], [3.68, 0.95, 31.86], [6.03, 0.65, 31.73], [0.39, 2.75, 31.46], [2.65, 2.96, 31.09], [5.81, 7.35, 30.43], [3.5, 7.59, 30.78], [2.72, 9.56, 30.35], [0.44, 9.26, 29.21], [3.15, 4.03, 29.02], [5.65, 3.35, 29.58], [2.57, 6.37, 29.22], [6.19, 5.63, 28.81]], "relaxed_positions_A": [[6.28, 0.17, 7.61], [0.0, 1.96, 7.39], [1.57, 2.53, 8.15], [1.57, 4.42, 8.26], [1.57, 1.89, 10.0], [1.57, 0.01, 10.08], [6.28, 4.5, 10.91], [6.28, 2.53, 10.92], [0.0, 0.0, 12.76], [0.0, 1.96, 12.79], [1.57, 2.54, 13.66], [1.57, 4.43, 13.7], [1.57, 1.89, 15.43], [1.57, 0.0, 15.47], [0.0, 4.51, 16.34], [0.0, 2.55, 16.37], [0.0, 0.0, 18.2], [0.0, 1.96, 18.23], [1.57, 2.54, 19.1], [1.57, 4.43, 19.14], [1.57, 1.89, 20.86], [1.57, 0.0, 20.9], [0.0, 4.51, 21.77], [0.0, 2.55, 21.8], [6.28, 10.17, 23.64], [6.28, 1.96, 23.66], [1.56, 2.54, 24.52], [1.57, 4.42, 24.54], [1.51, 1.87, 26.35], [1.57, 10.13, 26.42], [6.28, 4.61, 27.12], [-0.0, 2.68, 27.21], [6.28, 5.26, 7.61], [0.0, 7.05, 7.39], [1.57, 7.62, 8.15], [1.57, 9.51, 8.26], [1.57, 6.98, 10.0], [1.57, 5.1, 10.08], [6.28, 9.59, 10.91], [6.28, 7.62, 10.92], [0.0, 5.09, 12.76], [0.0, 7.05, 12.79], [1.57, 7.63, 13.66], [1.57, 9.52, 13.7], [1.57, 6.98, 15.43], [1.57, 5.09, 15.47], [0.0, 9.6, 16.34], [0.0, 7.63, 16.37], [0.0, 5.09, 18.2], [0.0, 7.05, 18.23], [1.57, 7.63, 19.1], [1.57, 9.52, 19.14], [1.57, 6.98, 20.86], [1.57, 5.09, 20.9], [0.0, 9.6, 21.77], [0.0, 7.63, 21.8], [6.28, 5.09, 23.63], [6.27, 7.05, 23.66], [1.57, 7.66, 24.5], [1.55, 9.54, 24.57], [1.58, 6.96, 26.24], [1.58, 5.09, 26.3], [0.01, 9.52, 27.25], [6.27, 7.6, 27.08], [3.14, 0.17, 7.61], [3.14, 1.96, 7.39], [4.71, 2.53, 8.15], [4.71, 4.42, 8.26], [4.71, 1.89, 10.0], [4.71, 0.01, 10.08], [3.14, 4.5, 10.91], [3.14, 2.53, 10.92], [3.14, 0.0, 12.76], [3.14, 1.96, 12.79], [4.71, 2.54, 13.66], [4.71, 4.43, 13.7], [4.71, 1.89, 15.43], [4.71, 0.0, 15.47], [3.14, 4.51, 16.34], [3.14, 2.55, 16.37], [3.14, 0.0, 18.2], [3.14, 1.96, 18.23], [4.71, 2.54, 19.1], [4.71, 4.43, 19.14], [4.71, 1.89, 20.86], [4.71, 0.0, 20.9], [3.14, 4.51, 21.77], [3.14, 2.55, 21.8], [3.14, 10.17, 23.66], [3.14, 1.95, 23.68], [4.72, 2.54, 24.52], [4.71, 4.43, 24.54], [4.76, 1.87, 26.33], [4.71, 10.13, 26.43], [3.13, 4.4, 27.1], [3.14, 2.52, 27.05], [3.14, 5.26, 7.61], [3.14, 7.05, 7.39], [4.71, 7.62, 8.15], [4.71, 9.51, 8.26], [4.71, 6.98, 10.0], [4.71, 5.1, 10.08], [3.14, 9.59, 10.91], [3.14, 7.62, 10.92], [3.14, 5.09, 12.76], [3.14, 7.05, 12.79], [4.71, 7.63, 13.66], [4.71, 9.52, 13.7], [4.71, 6.98, 15.43], [4.71, 5.09, 15.47], [3.14, 9.6, 16.34], [3.14, 7.63, 16.37], [3.14, 5.09, 18.2], [3.14, 7.05, 18.23], [4.71, 7.63, 19.1], [4.71, 9.52, 19.14], [4.71, 6.98, 20.86], [4.71, 5.09, 20.9], [3.14, 9.6, 21.77], [3.14, 7.63, 21.8], [3.14, 5.09, 23.62], [3.14, 7.05, 23.65], [4.7, 7.65, 24.51], [4.73, 9.54, 24.58], [4.66, 6.97, 26.28], [4.69, 5.09, 26.32], [3.14, 9.58, 27.15], [3.11, 7.73, 27.17], [3.92, 1.8, 52.32], [6.06, 1.3, 53.18], [2.85, 3.86, 52.66], [0.69, 3.15, 52.11], [4.02, 8.12, 51.03], [6.08, 8.13, 52.08], [0.53, 10.17, 51.55], [2.79, 10.0, 51.76], [5.84, 4.56, 50.68], [3.59, 4.42, 50.64], [2.72, 6.45, 50.14], [0.33, 6.76, 50.26], [3.7, 0.72, 49.72], [6.07, 0.72, 49.5], [2.89, 2.93, 49.09], [0.51, 3.01, 49.13], [3.62, 7.34, 48.1], [5.99, 7.27, 48.07], [2.91, 9.6, 47.75], [0.55, 9.47, 47.73], [3.69, 3.75, 47.0], [6.05, 3.78, 46.87], [0.5, 5.89, 46.47], [2.75, 5.86, 46.44], [5.89, 0.15, 45.74], [3.64, 0.12, 45.71], [2.9, 2.22, 45.32], [0.54, 2.26, 45.18], [3.69, 6.71, 44.44], [6.05, 6.58, 44.42], [2.85, 8.91, 44.11], [0.46, 8.86, 44.06], [3.6, 2.93, 43.1], [5.99, 2.89, 43.05], [2.91, 5.22, 42.73], [0.55, 5.09, 42.71], [3.69, 9.54, 41.98], [6.05, 9.58, 41.85], [0.5, 1.51, 41.45], [2.75, 1.48, 41.42], [5.89, 5.95, 40.72], [3.64, 5.91, 40.69], [2.9, 8.02, 40.3], [0.54, 8.06, 40.16], [3.69, 2.33, 39.42], [6.05, 2.2, 39.41], [2.85, 4.53, 39.09], [0.46, 4.49, 39.04], [3.6, 8.73, 38.08], [5.99, 8.69, 38.03], [2.91, 0.84, 37.72], [0.55, 0.72, 37.69], [3.69, 5.16, 36.96], [6.05, 5.2, 36.83], [0.5, 7.31, 36.43], [2.75, 7.27, 36.4], [5.89, 1.57, 35.7], [3.64, 1.53, 35.67], [2.9, 3.64, 35.28], [0.54, 3.68, 35.14], [3.69, 8.13, 34.4], [6.05, 8.0, 34.39], [2.89, 0.19, 34.03], [0.51, 0.09, 34.06], [3.63, 4.22, 33.03], [6.01, 4.31, 33.0], [2.94, 6.56, 32.79], [0.56, 6.55, 32.63], [3.75, 0.98, 31.94], [6.08, 0.63, 31.84], [0.45, 2.72, 31.54], [2.72, 2.99, 31.16], [5.84, 7.28, 30.56], [3.53, 7.59, 30.87], [2.75, 9.55, 30.51], [0.04, 9.02, 29.09], [3.19, 4.02, 29.03], [5.73, 3.33, 29.63], [2.62, 6.36, 29.26], [6.25, 5.62, 28.84]], "largest_force_eV_per_A": 0.047}, "notes_on_the_results": {"warnings": ["The joined cell has rearranged, moving an atom of Cu in Cu₃PSe₄ by 1.2 Å, and another search could end elsewhere.", "The crystals have begun to react or mix, and the values include that. These atoms have lost at least half of their shortest bonds to their own crystal, and are bonded to the other: 1 Cu of Cu₃PSe₄ (from Se to N)."]}, "run_times": ["structure search with the learned potential PET-MAD and D3 (208 atoms): 451 s on 16 vCPUs (AMD EPYC).", "r²SCAN+rVV10 potentials and edges of a bulk crystal in our DFT code, 2 runs (8 to 16 atoms): 5 to 9 s each on 16 vCPUs (AMD EPYC).", "HSE06 band edges of a bulk crystal in our DFT code, 2 runs (8 to 16 atoms): 7 to 11 s each on 16 vCPUs (AMD EPYC).", "r²SCAN+rVV10 relaxation of a slab in our DFT code, 4 runs (80 to 208 atoms): 136 to 3,663 s each on 16 vCPUs (Intel Xeon).", "r²SCAN+rVV10 single point of a slab in our DFT code, 3 runs (80 to 208 atoms): 53 to 481 s each on 16 vCPUs (Intel Xeon)."]}